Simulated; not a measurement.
{"formula": "LaRuPtGe2", "space_group": "P4/nmm", "property": "plasma frequency and Fermi velocity", "method": {"name": "r²SCAN", "program": "The DFT code and BoltzTraP2 26.3.1", "known_error": "In our tests on 28 metals, its plasma frequencies missed the measured ones by 13% in the median and were mostly too high, most of all in the magnets Fe and FeSn, at 1.7 and 2.6 times the measured."}, "notes": ["BoltzTraP2 interpolated the bands from 276 irreducible k-points. The sums over the Fermi surface are at 300 K, without spin–orbit coupling. The plasma frequency is Drude's, unscreened. All electrons are taken to have one mean free path λ, which isn't calculated. Correlations that make electrons heavier are left out."], "structure": {"origin_choice": 2, "cell": {"a": 4.383, "c": 9.892}, "sites": [["La", "2c", 0.25, 0.25, 0.2467], ["Ru", "2a", 0.75, 0.25, 0], ["Pt", "2c", 0.25, 0.25, 0.6264], ["Ge", "2b", 0.75, 0.25, 0.5], ["Ge", "2c", 0.25, 0.25, 0.8851]], "relaxed_in": "r²SCAN", "starting_structure": "a guess, made by putting other elements into another crystal's structure, and relaxing or resizing it with learned potentials"}, "values": {"plasma_frequency_eV": 3.69, "rms_fermi_velocity_1e5_m_per_s": 4.78, "resistivity_times_mean_free_path_1e-16_ohm_m2": 18.8, "lowest_plasma_frequency_eV": 2.65, "highest_plasma_frequency_eV": 4.11, "resistivity_times_mean_free_path_along_best_axis_1e-16_ohm_m2": 15.5, "resistivity_times_mean_free_path_along_worst_axis_1e-16_ohm_m2": 33.4}, "ground_state": {"method": "r²SCAN", "program": "dft", "energy_above_hull_meV_per_atom": 3, "magnetic_order": "none"}, "notes_on_the_results": {"notes": ["The plasma frequency is 4.11 eV in the ab plane and 2.65 along c, with a root mean square of 3.69. On their own k-mesh, these sums have 0.43 states per eV and atom at the Fermi level.", "The resistivity times λ is 15.5 × 10⁻¹⁶ Ω m² in the ab plane and 33.4 along c, with a harmonic mean of 18.8."]}, "run_times": {"this_property": ["r²SCAN single point with band energies (10 atoms, 256 k-points, bands at 50 k-points): 20 s on 4 vCPUs (AMD EPYC).", "r²SCAN single point with band energies, 4 runs (10 atoms, 256 k-points): from 12 s (bands at 126 k-points) to 24 s (bands at 320 k-points) on 16 vCPUs (AMD EPYC), summing to 73 s.", "BoltzTraP2, band interpolation and Boltzmann transport, 3 runs (10 atoms, 8 bands): from 4 s (50 irreducible k-points) to 4 s (276 irreducible k-points) on 4 vCPUs (Intel Xeon), summing to 12 s.", "Together these used 22 vCPU-minutes."]}}